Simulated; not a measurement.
{"property": "how strain changes a point defect's energies", "host": "orthorhombic Si2N2O", "formula": "Si2N2O", "defect": "vanadium on a site of Si", "symbol": "V_Si", "method": "Plane-wave PAW DFT, in a supercell of 160 sites with one k-point away from Γ, Gaussian smearing of 0.01 eV and no symmetry, at 0 K and without vibrations, dispersion or spin–orbit coupling. Each charge starts from its own lowest site, structure and spin, which a search of many sites, rebonded shapes and random moves had found in r²SCAN and HSE06, without strain. HSE06 relaxed the atoms to 0.005 eV/Å without strain, and to 0.01 at each strain of the series. DD-r²SCAN and r²SCAN each moved the atoms again, without strain. Each method has its own lattice and elastic constants, and its cutoff's middle is 510 eV in HSE06, 570 eV in DD-r²SCAN and 570 eV in r²SCAN. DD-r²SCAN is a dielectric-dependent global hybrid on r²SCAN, whose 31.1% of exact exchange is the inverse of r²SCAN's optical permittivity. Each relaxed cell was searched for lower electronic states, with an open shell's net spin held. A strained one starts from the unstrained structure and magnetic order, so another form may come lower under strain. Dipoles come from the stress less the perfect supercell's, averaged over the defect's own symmetry. Charged formation energies have Kumagai and Oba's correction, with r²SCAN's static permittivity and its slope in the strain. Their dipoles take the band edge's own slope, in place of the program's estimated offset.", "known_error": "Against measurements, and as a share of their mean size, HSE06 missed the volumes of 12 dopants in Si, Ge, GaAs and diamond by 20% on average, the pressure shifts of 16 levels in Si, Ge, GaAs and InP by 19%, and the traceless dipoles of 6 defects in Si and diamond by 26%, with every clear sign right. Most of those levels' shifts are largely the band's own. No other host was checked, and so no oxide or nitride.", "definitions": "Strain and stress are positive in tension. The conventional cell's a lies along x and its b in the plane of x and y, and tensors are listed as xx, yy, zz, yz, xz and xy. The elastic dipole is minus the formation energy's slope in the strain, with the atoms' chemical potentials fixed. The relaxation volume is that energy's slope in the pressure, where 1 Å³ is 6.24 meV/GPa. It's the crystal's change of volume at a fixed number of sites. An atom's listed neighbours are only its nearest, and may leave out bonds that are over about a tenth longer. A charged defect's values depend on where its electrons go, and have the Fermi level tied to the valence band's top unless they name the conduction band. Where a strain splits either edge, dipoles and slopes take its mean, while the series takes the highest valence state and the lowest conduction one. Under biaxial strain the crystal is a film on the named plane with a free face, and under uniaxial stress a bar along the named direction with free sides, both by linear elasticity. The values hold only for the printed form and its copies under the host's symmetry. Any form on an unlike site or along an unlike bond wasn't strained, though it can lie close in energy and have slopes of the other sign.", "notes": ["By the search it can also take the charge -3 and -2, at which it wasn't strained.", "All the methods share a supercell and k-point that needn't have the host's symmetry. Where an unpaired electron has nearly equal orbitals to choose from, that can pick one or turn the dipole."], "host_crystal": {"space_group": "Cmc2_1", "a_b_c_Å": {"HSE06": [8.887, 5.506, 4.857], "DD-r²SCAN": [8.832, 5.474, 4.829], "r²SCAN": [8.885, 5.501, 4.856]}, "volume_per_atom_Å3": {"HSE06": 11.88, "DD-r²SCAN": 11.67, "r²SCAN": 11.87}, "bulk_modulus_GPa": {"HSE06": 143, "DD-r²SCAN": 147, "r²SCAN": 134}, "elastic_constants_in_HSE06_GPa": {"C11": 337, "C12": 91, "C13": 59, "C22": 260, "C23": 39, "C33": 337, "C44": 143, "C55": 64, "C66": 80}, "band_gap_eV": {"HSE06": 6.59, "DD-r²SCAN": 8.2, "r²SCAN": 5.63}, "gap_under_pressure_meV_per_GPa": {"HSE06": 57.8, "DD-r²SCAN": 63.2, "r²SCAN": 66.4}, "dipole_to_add_per_unit_charge_for_the_conduction_band_in_HSE06_eV": [11.1, 5.8, 9.1, 0.0, 0.0, 0.0]}, "states": [{"charge": 1, "net_spin_μB": 0, "structure_in_HSE06": {"point_group_within_0.1_Å": "1", "in_words": "One V has 1 O at 1.71 Å and 3 N at 1.76 to 1.78 Å, and lies on a site of Si, which in the perfect crystal has 4 neighbours at a mean 1.70 Å.", "nearest_atoms_Å": ["V 0.00 0.00 0.00", "O 1.67 0.31 -0.26", "N -0.41 -0.19 1.70", "N -0.96 1.26 -0.80", "N -0.40 -1.54 -0.78"]}, "Bader_charges_and_volumes_in_HSE06": "V +2.19 e and 7.5 Å³; the perfect host's N -2.39 e and 17.4 Å³; the perfect host's O -1.69 e and 17.7 Å³; the perfect host's Si +3.24 e and 3.0 Å³", "elastic_dipole_eV": {"HSE06": [2.5, 2.6, 1.8, -1.1, 0.2, 0.1], "DD-r²SCAN": [2.1, 2.1, 1.4, -1.1, 0.2, 0.2], "r²SCAN": [2.3, 1.9, 1.8, -1.2, 0.2, 0.1]}, "relaxation_volume_Å3": {"HSE06": 2.6, "DD-r²SCAN": 2.1, "r²SCAN": 2.4}, "relaxation_volume_with_the_Fermi_level_at_the_conduction_band_Å3": {"HSE06": 11.8, "DD-r²SCAN": 12.2, "r²SCAN": 13.0}, "slopes_of_the_formation_energy": {"meV_per_%_of_biaxial_strain": {"(0 0 1)": {"HSE06": -45, "DD-r²SCAN": -38, "r²SCAN": -38}}, "meV_per_%_of_strain_under_uniaxial_stress": {"[1 0 0]": {"HSE06": -14, "DD-r²SCAN": -12, "r²SCAN": -15}}}}, {"charge": 0, "net_spin_μB": 1, "structure_in_HSE06": {"point_group_within_0.04_Å": "1", "in_words": "One V has 1 O at 1.75 Å and 3 N at 1.84 to 1.85 Å, and lies on a site of Si, which in the perfect crystal has 4 neighbours at a mean 1.70 Å. The largest moments, in μB, are 0.91 on V.", "nearest_atoms_Å": ["V 0.00 0.00 0.00", "O 1.69 -0.42 -0.22", "N -0.42 0.23 1.77", "N -1.11 -1.25 -0.79", "N -0.46 1.62 -0.75"]}, "Bader_charges_and_volumes_in_HSE06": "V +2.06 e and 8.1 Å³", "elastic_dipole_eV": {"HSE06": [9.0, 4.4, 5.4, 2.0, 0.2, -0.3], "DD-r²SCAN": [9.3, 4.2, 5.4, 2.1, 0.2, -0.2], "r²SCAN": [8.6, 3.9, 5.3, 2.1, 0.2, -0.3]}, "relaxation_volume_Å3": {"HSE06": 6.6, "DD-r²SCAN": 6.4, "r²SCAN": 6.7}, "slopes_of_the_formation_energy": {"meV_per_%_of_biaxial_strain": {"(0 0 1)": {"HSE06": -119, "DD-r²SCAN": -120, "r²SCAN": -112}}, "meV_per_%_of_strain_under_uniaxial_stress": {"[1 0 0]": {"HSE06": -68, "DD-r²SCAN": -72, "r²SCAN": -68}}}}, {"charge": -1, "net_spin_μB": 2, "structure_in_HSE06": {"point_group_within_0.04_Å": "1", "in_words": "One V has 1 O at 1.81 Å and 3 N at 1.92 to 1.95 Å, and lies 0.17 Å from a site of Si, which in the perfect crystal has 4 neighbours at a mean 1.70 Å. The host's other largest moves are O by 0.39 Å. The largest moments, in μB, are 1.76 on V.", "nearest_atoms_Å": ["V 0.00 0.00 0.00", "O 1.71 0.46 -0.35", "N -1.25 1.23 -0.80", "N -0.51 -0.28 1.84", "N -0.47 -1.73 -0.77"]}, "Bader_charges_and_volumes_in_HSE06": "V +1.84 e and 9.2 Å³", "elastic_dipole_eV": {"HSE06": [15.6, 8.1, 10.4, -1.9, -0.9, 0.0], "DD-r²SCAN": [16.4, 8.3, 10.7, -2.0, -1.0, -0.1], "r²SCAN": [15.0, 7.9, 10.2, -1.9, -0.9, 0.0]}, "relaxation_volume_Å3": {"HSE06": 12.1, "DD-r²SCAN": 12.2, "r²SCAN": 12.6}, "relaxation_volume_with_the_Fermi_level_at_the_conduction_band_Å3": {"HSE06": 2.8, "DD-r²SCAN": 2.1, "r²SCAN": 1.9}, "slopes_of_the_formation_energy": {"meV_per_%_of_biaxial_strain": {"(0 0 1)": {"HSE06": -207, "DD-r²SCAN": -218, "r²SCAN": -204}}, "meV_per_%_of_strain_under_uniaxial_stress": {"[1 0 0]": {"HSE06": -115, "DD-r²SCAN": -123, "r²SCAN": -113}}}}], "levels": [{"transition": "(+1/0)", "above_the_valence_band_eV": {"HSE06": 1.61, "DD-r²SCAN": 2.15, "r²SCAN": 1.39}, "growth_of_its_distance_from_the_valence_band_meV_per_GPa": {"HSE06": 25, "DD-r²SCAN": 27, "r²SCAN": 27}, "growth_of_its_distance_from_the_conduction_band_meV_per_GPa": {"HSE06": 33, "DD-r²SCAN": 36, "r²SCAN": 40}}, {"transition": "(0/-1)", "above_the_valence_band_eV": {"HSE06": 3.27, "DD-r²SCAN": 3.83, "r²SCAN": 2.93}, "growth_of_its_distance_from_the_valence_band_meV_per_GPa": {"HSE06": 34, "DD-r²SCAN": 36, "r²SCAN": 37}, "growth_of_its_distance_from_the_conduction_band_meV_per_GPa": {"HSE06": 24, "DD-r²SCAN": 27, "r²SCAN": 30}}], "agreement_of_the_methods": "Each of the defect's volumes and slopes has 3 methods. Of the 15 that aren't close to zero, they agree on every sign, and their range is a median 8% of the largest size. They agree on the order of the charges' volumes.", "series_in_HSE06": {"hydrostatic_pressure": {"volume_change_%": [-1.5, 0.0, 1.5], "pressure_GPa": [2.08, 0.0, -2.21], "band_gap_eV": [6.716, 6.587, 6.467], "charge_+1": {"change_in_formation_energy_meV": [27, 0, -43], "the_same_at_the_conduction_band_meV": [155, 0, -163], "mean_distance_from_V_to_its_1_nearest_O_Å": [1.713, 1.714, 1.717]}, "charge_0": {"change_in_formation_energy_meV": [83, 0, -94], "mean_distance_from_V_to_its_1_nearest_O_Å": [1.749, 1.75, 1.751]}, "charge_-1": {"change_in_formation_energy_meV": [158, 0, -166], "mean_distance_from_V_to_its_1_nearest_O_Å": [1.807, 1.807, 1.807]}, "(+1/0)_above_the_valence_band_eV": [1.668, 1.612, 1.56], "(0/-1)_above_the_valence_band_eV": [3.35, 3.275, 3.203]}, "biaxial_strain_on_(0 0 1)": {"strain_%": [-2.0, -1.0, 0.0, 1.0, 2.0], "stress_GPa": [-6.86, -3.59, 0.0, 3.87, 7.85], "volume_change_per_unit_strain": 1.71, "band_gap_eV": [6.892, 6.735, 6.587, 6.447, 6.306], "rise_of_the_valence_top_beyond_its_mean_slope_meV": [-27, -7, 0, -6, -22], "charge_+1": {"change_in_formation_energy_meV": [14, 26, 0, -63, -154], "the_same_at_the_conduction_band_meV": [318, 173, 0, -203, -436], "mean_distance_from_V_to_its_1_nearest_O_Å": [1.705, 1.709, 1.714, 1.721, 1.729]}, "charge_0": {"change_in_formation_energy_meV": [181, 104, 0, -132, -288], "mean_distance_from_V_to_its_1_nearest_O_Å": [1.744, 1.747, 1.75, 1.755, 1.76]}, "charge_-1": {"change_in_formation_energy_meV": [380, 198, 0, -217, -455], "mean_distance_from_V_to_its_1_nearest_O_Å": [1.801, 1.804, 1.807, 1.811, 1.816]}, "(+1/0)_above_the_valence_band_eV": [1.779, 1.69, 1.612, 1.543, 1.478], "(0/-1)_above_the_valence_band_eV": [3.474, 3.369, 3.275, 3.19, 3.108]}, "uniaxial_stress_along_[1 0 0]": {"strain_%": [-1.0, 0.0, 1.0], "stress_GPa": [-2.97, 0.0, 3.0], "volume_change_per_unit_strain": 0.53, "band_gap_eV": [6.659, 6.587, 6.501], "charge_+1": {"change_in_formation_energy_meV": [12, 0, -16], "the_same_at_the_conduction_band_meV": [83, 0, -102], "mean_distance_from_V_to_its_1_nearest_O_Å": [1.708, 1.714, 1.721]}, "charge_0": {"change_in_formation_energy_meV": [65, 0, -71], "mean_distance_from_V_to_its_1_nearest_O_Å": [1.744, 1.75, 1.756]}, "charge_-1": {"change_in_formation_energy_meV": [109, 0, -120], "mean_distance_from_V_to_its_1_nearest_O_Å": [1.802, 1.807, 1.812]}, "(+1/0)_above_the_valence_band_eV": [1.665, 1.612, 1.557], "(0/-1)_above_the_valence_band_eV": [3.319, 3.275, 3.226]}}, "run_times": ["HSE06 relaxation and search for lower states of the perfect supercell, in the DFT code (160 atoms): 24 s on one H200.", "HSE06 relaxation and search for lower states, in the DFT code, 3 runs (160 atoms): 27 to 39 s each on one H100.", "HSE06 relaxations and searches for lower states under strain of the perfect supercell, in the DFT code, 3 runs (160 atoms): 44 to 80 s each on one H200.", "HSE06 relaxations and searches for lower states under strain, in the DFT code, 3 runs (160 atoms): 160 to 249 s each on one H100.", "DD-r²SCAN relaxation and search for lower states of the perfect supercell, in the DFT code (160 atoms): 47 s on one H200.", "DD-r²SCAN relaxation and search for lower states, in the DFT code, 3 runs (160 atoms): 42 to 53 s each on one H100.", "r²SCAN relaxation and search for lower states of the perfect supercell, in the DFT code (160 atoms): 101 s on 8 vCPUs (AMD EPYC).", "r²SCAN relaxation and search for lower states, in the DFT code, 3 runs (160 atoms): 207 to 307 s each on 8 vCPUs (Intel Xeon)."]}